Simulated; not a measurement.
{"formula": "FrVS2", "space_group": "C2/c", "property": "band gap", "method": {"name": "HSE06, without phonons or spin–orbit coupling, but for the values that name the coupling", "program": "dft", "known_error": "We have no test on such crystals, and in our tests on other compounds of early transition metals HSE06 was usually wider than the measured gap, mostly an edge of absorption, by 0.4 to 1.0 eV."}, "notes": ["HSE06's band edges were sought on its k-mesh, at points where the ground state's bands lie at or near their edges, and where its own levels pointed to a narrower gap. So a place that symmetry doesn't fix is usually taken from those bands, and is only rough.", "The change that spin–orbit coupling makes to the gap is from HSE06 made self-consistent with it.", "Coordinates of k are in the reciprocal axes of the conventional cell.", "The remaining notes are on the crystal's structure and ground state.", "Nearly all the compounds of Fr from which the hull is built are copies of like elements' compounds, so a missing competing phase is likelier than usual."], "values": {"band_gap_eV": 1.6, "gap_type": "indirect", "valence_top_at": "near k = (0.18, 1, −0.39)", "conduction_bottom_at": "zone-boundary point k = (0.5, 0.5, 0)", "least_direct_gap_eV": 1.76, "least_direct_gap_at": "Γ", "band_gap_with_spin_orbit_eV": 1.6, "least_direct_gap_with_spin_orbit_eV": 1.76}, "structure": {"cell": {"a": 7.487, "b": 12.547, "c": 5.563, "beta": 111.36}, "sites": [["Fr", "4e", 0, 0.1522, 0.25], ["V", "4e", 0, 0.5015, 0.25], ["S", "8f", 0.1797, 0.4026, 0.0914]], "relaxed_in": "r²SCAN+rVV10", "starting_structure": "a guess, made by putting other elements into another crystal's structure, with its cell estimated from like compounds, by learned potentials and a fit to DFT's volumes"}, "ground_state": {"method": "r²SCAN+rVV10", "program": "dft", "energy_above_hull_meV_per_atom": 61, "band_gap_eV": 0.4, "band_gap_with_spin_orbit_eV": 0.4, "magnetic_order": "none"}, "run_times": {"this_property": ["HSE06 single point with band energies, 2 runs (8 atoms): 16 s (20 k-points, bands at 1 k-point) and 30 s (75 k-points, bands at 7 k-points) on 16 vCPUs (Intel Xeon).", "HSE06+SOC single point with band energies (8 atoms, 20 k-points, bands at 1 k-point): 5.3 min on 32 vCPUs (Intel Xeon).", "Together these used 3.0 vCPU-hours."]}}